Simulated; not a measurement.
{"material": "C2/m NbSb₂(20-1) on R3m InGaZnO₄(11-20)", "family": "metals on semiconductors and insulators", "design": {"substrate": "InGaZnO4", "film": "NbSb2", "fit": 1}, "method": "One abrupt interface between two stoichiometric slabs in vacuum, at 0 K, with the film strained to the substrate. Indices are on the axes of each space group's standard setting. Each crystal was relaxed beforehand in r²SCAN+rVV10 in VASP. The learned potential PET-MAD ranked its faces and endings, and with D3 chose the arrangement, and but for magnetic metals and some other magnets set the film's thinning and inner displacements and each slab's far face, which DFT holds as they are. r²SCAN+rVV10 in our DFT code (PAW, 480 eV, dipole correction) relaxed up to 6 Å on each side of the interface, and the same atoms of each slab alone, for up to three pairs of endings. The values are those of the pair with the highest work of separation less the cost of its two cuts, which is the potential's less what the bare slabs gain in DFT. Band edges are those of the unstrained bulk crystals in HSE06, plus any spin–orbit shift from r²SCAN in VASP, lined up by the atoms' potentials in each slab's middle, and followed to the interface along any field there.", "check_against_measurements": {"summary": "The barriers were compared with published measurements on 249 pairs, whatever face was measured and with a pair's two barriers related by its measured gap, and were 0.45 eV off for electrons and 0.53 for holes (root mean square), with the largest misses on wide gaps. Their differences between two substrates under one metal beat predicting none, though for electrons only narrowly without the gaps of over 5 eV, but those between two metals on one substrate didn't: they were 0.44 eV off against 0.38, though 70% of those measured at 0.2 eV or more had the right sign. The works were compared with those of 62 pairs, mostly from liquid drops on ceramics or glass and then raised by 28% (the median by which the solid metals' calculated surface energies exceed their liquids' measured surface tensions), and were 0.76 J/m² too high on average, most of all on nitrides, SiC and diamond, and their differences were worse than predicting none (1.04 against 0.54 J/m²). The dipole is unchecked. Where two metals' barriers were calculated to differ by 0.65 eV or more, the measured difference was typically a third of that, so a ranking of metals is the calculation's, and may not hold in real contacts. The 25 electron barriers that were calculated at 0.6 eV or less, with 1.5 eV or more for holes, were 0.5 eV too low on average. About a fifth of the library was added after this comparison: most of its magnets, ordered alloys and semimetals, every crystal of over 24 atoms, and those with Pr, Nd or a noble gas. Eleven electron barriers with those metals, seven of them Cr's, were then 0.77 eV off, or 0.43 without Cr on BN, which was 2.2 eV too low. Three more were stopped unfinished.", "properties": {"electron barrier": {"bar": "missed, with an error in a change of substrate of 0.63 eV, against a bar of 0.40 and 1.31 for predicting no change", "least_change_taken_as_resolved": "0.65 eV"}, "hole barrier": {"bar": "missed, with an error in a change of substrate of 0.80 eV, against a bar of 0.40 and 1.71 for predicting no change", "least_change_taken_as_resolved": "0.8 eV"}}, "failed": {"a barrier's change between two metals on one substrate": "an error of 0.44 eV, against a bar of 0.40 and 0.38 for predicting no change", "work of separation": "an error in a change of 1.04 J/m², against a bar of 0.45 and 0.54 for predicting no change"}}, "known_limit": "Against measurements of liquid metals on crystals with a gap, this method's works of separation did worse than predicting no change. They are those of ideal, clean faces, and can be many times the measured ones, above all on diamond, SiC and nitrides. Our DFT code often warns that a k-mesh, which is shifted off Γ, lacks the crystal's symmetry. For 107 bulk crystals with that warning, the HSE06 gaps were within 0.1 eV of VASP's. Its effect on the slabs is untested.", "warnings": ["InGaZnO₄ is a small ordered cell, which stands for a crystal whose mixed atoms are usually disordered. Its gap and band edges may differ from a random one's by a few tenths of an eV.", "Nothing tests how far the two crystals would react in time, or whether this interface could be grown. Other faces, endings or oxygen contents can give very different values."], "caution": "Some of these results are doubtful; see the notes after them.", "substrate": {"formula": "InGaZnO4", "space_group": "R3m", "lattice_lengths_A": [3.31, 3.31, 25.721], "face": "(11-20)", "cells_in_the_ending": 1, "outer_planes_before_relaxing": "InGaZnO₄, InGaZnO₄ at 1.7 Å", "on_the_relaxed_bare_face": "each element's outermost atom lies at a depth of 0.0 Å for O, 0.3 Å for In, 0.3 Å for Ga and 0.4 Å for Zn", "hse06_gap_eV": 2.99, "r2scan_rvv10_gap_without_spin_orbit_coupling_eV": 1.71, "spin_orbit_coupling_included": true, "bare_ionisation_energy_eV": 7.15, "bare_electron_affinity_eV": 4.16}, "film": {"formula": "NbSb2", "space_group": "C2/m", "lattice_lengths_A": [10.262, 3.658, 8.371], "face": "(20-1)", "cells_in_the_ending": 1, "outer_planes_before_relaxing": "Sb, Sb at 0.3 Å, Nb at 1.0 Å, Nb at 2.1 Å", "on_the_relaxed_bare_face": "each element's outermost atom lies at a depth of 0.0 Å for Sb and 1.0 Å for Nb", "note": "The lattice lengths are the unstrained crystal's, and the bare levels the strained film's.", "bare_work_function_eV": 4.9}, "fit": "6 cells of NbSb₂(20-1) on 3 of InGaZnO₄(11-20), with [1-32] along [1-10-1], in 147.5 Å² and 339 atoms; the film is strained by −3.6% and −4.6% in the plane and +2.6% along its normal", "values": {"electron_barrier_eV": 0.26, "hole_barrier_eV": 2.72, "work_of_separation_J_per_m2": 0.58, "shortest_distance_across_A": 2.05, "interface_dipole_eV": 0.48}, "standard_errors": {"electron_barrier_eV": 0.2, "hole_barrier_eV": 0.2, "interface_dipole_eV": 0.2}, "definitions": {"electron_barrier_eV": "The substrate's conduction edge less the Fermi level.", "hole_barrier_eV": "The Fermi level less the substrate's valence edge.", "work_of_separation_J_per_m2": "The energy to part the interface into two relaxed slabs, with the film still strained.", "shortest_distance_across_A": "The shortest distance between an atom of the substrate and one of the film.", "interface_dipole_eV": "How far joining raises the film's levels against the substrate's, from where a common vacuum level puts them.", "standard_errors": "Rough allowances for tied endings, a field in a slab, charge in r²SCAN's bands or a semimetal's gap on the k-mesh. They aren't statistical, and leave out the method's own error."}, "search": ["the learned potential PET-MAD, with D3's dispersion, relaxed 32 placings, and has a work of separation of 0.72 J/m² for this one", "InGaZnO₄ ends, before relaxing and in one cell of its face, in InGaZnO₄, InGaZnO₄ at 1.7 Å", "NbSb₂ ends, before relaxing and in one cell of its face, in Sb, Sb at 0.3 Å, Nb at 1.0 Å, Nb at 2.1 Å"], "other_endings": [], "bonding": "shortest distance across 2.05 Å (Sb–O, the film's atom first); contacts within 1.17 times their covalent radii and 0.7 Å of both atoms' shortest: Sb–O 2.7 per nm² at 2.05–2.17 Å, Sb–Ga 1.4 per nm² at 2.60–2.68 Å, Sb–In 2.7 per nm² at 2.71–3.15 Å, Sb–Zn 1.4 per nm² at 2.91–3.04 Å, Nb–Ga 0.7 per nm² at 3.26 Å, Nb–In 0.7 per nm² at 3.37 Å", "structure": {"cell_A": [[1.911, 8.574, 0.0], [-17.199, 0.0, 0.0], [0.0, 0.0, 46.08]], "symbols": "Zn In Ga O O O O Zn In Ga O O O O Zn In Ga O O O O Zn In Ga O O O O Zn In Ga O O O O Zn In Ga O O O O Zn In Ga O O O O Zn In Ga O O O O Zn In Ga O O O O Zn In Ga O O O O Zn In Ga O O O O Zn In Ga O O O O Zn In Ga O O O O Zn In Ga O O O O Zn In Ga O O O O Zn In Ga O O O O Zn In Ga O O O O Zn In Ga O O O O Zn In Ga O O O O Zn In Ga O O O O Zn In Ga O O O O Zn In Ga O O O O Zn In Ga O O O O Zn In Ga O O O O Zn In Ga O O O O Zn In Ga O O O O Zn In Ga O O O O Zn In Ga O O O O Zn In Ga O O O O Zn In Ga O O O O Zn In Ga O O O O Zn In Ga O O O O Zn In Ga O O O O Sb Sb Nb Nb Sb Sb Sb Sb Nb Nb Sb Sb Sb Sb Nb Nb Sb Sb Sb Sb Nb Nb Sb Sb Sb Sb Nb Nb Sb Sb Sb Sb Nb Nb Sb Sb Sb Sb Nb Nb Sb Sb Sb Sb Nb Nb Sb Sb Sb Sb Nb Nb Sb Sb Sb Sb Nb Nb Sb Sb Sb Sb Nb Nb Sb Sb Sb Sb Nb Nb Sb Sb Sb Sb Nb Nb Sb Sb Sb Sb Nb Nb Sb Sb Sb Sb Nb Nb Sb Sb Sb Sb Nb Nb Sb Sb Sb Sb Nb Nb Sb Sb Sb Sb Nb Nb Sb Sb", "substrate_atoms": 231, "positions_from_the_learned_potential_A": [[-5.37, 0.28, 7.2], [-9.53, 3.44, 7.09], [-7.84, 6.02, 7.11], [-9.68, 5.73, 6.98], [-7.63, 7.83, 6.86], [-7.58, 4.18, 6.83], [-5.42, 2.14, 6.94], [-6.64, 8.57, 8.49], [-6.66, 3.05, 8.51], [-4.81, 6.09, 8.59], [-6.7, 6.1, 8.65], [-4.71, 8.07, 8.47], [-10.59, 4.14, 8.82], [-8.55, 2.0, 8.5], [-3.8, 8.55, 10.25], [-9.55, 2.96, 10.26], [-7.65, 6.05, 10.27], [-9.55, 6.18, 10.24], [-7.6, 8.07, 10.2], [-7.68, 4.1, 10.23], [-5.75, 1.94, 10.23], [-8.6, 0.01, 11.89], [-6.69, 3.03, 11.89], [-4.78, 6.06, 11.89], [-6.69, 6.07, 11.89], [-4.78, 8.02, 11.89], [-10.51, 4.11, 11.89], [-8.6, 1.97, 11.89], [-5.73, 0.01, 13.55], [-9.55, 3.03, 13.55], [-7.64, 6.06, 13.55], [-9.55, 6.07, 13.55], [-7.64, 8.02, 13.55], [-7.64, 4.11, 13.55], [-5.73, 1.97, 13.55], [-8.6, 0.01, 15.2], [-6.69, 3.03, 15.2], [-4.78, 6.06, 15.2], [-6.69, 6.07, 15.2], [-4.78, 8.02, 15.2], [-10.51, 4.11, 15.2], [-8.6, 1.97, 15.2], [-5.73, 0.01, 16.86], [-9.55, 3.03, 16.86], [-7.64, 6.06, 16.86], [-9.55, 6.07, 16.86], [-7.64, 8.02, 16.86], [-7.64, 4.11, 16.86], [-5.73, 1.97, 16.86], [-8.6, 0.01, 18.51], [-6.69, 3.03, 18.51], [-4.78, 6.06, 18.51], [-6.69, 6.07, 18.51], [-4.78, 8.02, 18.51], [-10.51, 4.11, 18.51], [-8.6, 1.97, 18.51], [-5.7, 0.05, 20.1], [-9.51, 3.08, 20.16], [-7.62, 6.04, 20.14], [-9.53, 6.03, 20.14], [-7.63, 8.03, 20.18], [-7.6, 4.09, 20.19], [-5.71, 2.0, 20.2], [-8.56, 0.01, 21.86], [-6.65, 2.95, 21.94], [-4.74, 6.07, 21.77], [-6.62, 6.14, 21.75], [-4.77, 8.1, 21.71], [-10.54, 4.11, 21.84], [-8.63, 1.98, 21.87], [-3.68, 8.46, 23.29], [-9.55, 3.15, 23.44], [-7.66, 6.05, 23.32], [-9.51, 6.33, 23.3], [-7.39, 8.0, 23.64], [-7.66, 4.17, 23.33], [-5.62, 1.81, 23.62], [-16.83, 0.28, 7.2], [-3.8, 3.44, 7.09], [-2.1, 6.02, 7.11], [-3.95, 5.73, 6.98], [-1.9, 7.83, 6.86], [-1.84, 4.18, 6.83], [0.31, 2.14, 6.94], [-0.9, 8.57, 8.49], [-0.93, 3.05, 8.51], [0.92, 6.09, 8.59], [-0.96, 6.1, 8.65], [1.03, 8.07, 8.47], [-4.85, 4.14, 8.82], [-2.82, 2.0, 8.5], [-15.27, 8.55, 10.25], [-3.82, 2.96, 10.26], [-1.92, 6.05, 10.27], [-3.82, 6.18, 10.24], [-1.86, 8.07, 10.2], [-1.95, 4.1, 10.23], [-0.02, 1.94, 10.23], [-2.87, 0.01, 11.89], [-0.96, 3.03, 11.89], [0.96, 6.06, 11.89], [-0.96, 6.07, 11.89], [0.96, 8.02, 11.89], [-4.78, 4.11, 11.89], [-2.87, 1.97, 11.89], [-0.0, 0.01, 13.55], [-3.82, 3.03, 13.55], [-1.91, 6.06, 13.55], [-3.82, 6.07, 13.55], [-1.91, 8.02, 13.55], [-1.91, 4.11, 13.55], [0.0, 1.97, 13.55], [-2.87, 0.01, 15.2], [-0.96, 3.03, 15.2], [0.96, 6.06, 15.2], [-0.96, 6.07, 15.2], [0.96, 8.02, 15.2], [-4.78, 4.11, 15.2], [-2.87, 1.97, 15.2], [-0.0, 0.01, 16.86], [-3.82, 3.03, 16.86], [-1.91, 6.06, 16.86], [-3.82, 6.07, 16.86], [-1.91, 8.02, 16.86], [-1.91, 4.11, 16.86], [0.0, 1.97, 16.86], [-2.87, 0.01, 18.51], [-0.96, 3.03, 18.51], [0.96, 6.06, 18.51], [-0.96, 6.07, 18.51], [0.96, 8.02, 18.51], [-4.78, 4.11, 18.51], [-2.87, 1.97, 18.51], [-17.19, 0.02, 20.11], [-3.82, 3.07, 20.18], [-1.9, 6.05, 20.16], [-3.8, 6.02, 20.13], [-1.89, 8.02, 20.2], [-1.88, 4.1, 20.2], [0.02, 1.98, 20.2], [-0.91, 8.54, 21.86], [-0.96, 2.94, 21.84], [1.0, 6.06, 21.79], [-0.9, 6.17, 21.83], [1.0, 8.08, 21.78], [-4.76, 4.08, 21.91], [-2.88, 1.92, 21.84], [-15.11, 8.33, 23.38], [-3.78, 2.99, 23.5], [-1.89, 5.89, 23.4], [-3.63, 6.34, 23.19], [-1.63, 8.13, 23.78], [-1.9, 4.0, 23.36], [0.17, 1.73, 23.69], [-11.1, 0.28, 7.2], [-15.26, 3.44, 7.09], [-13.57, 6.02, 7.11], [-15.42, 5.73, 6.98], [-13.36, 7.83, 6.86], [-13.31, 4.18, 6.83], [-11.15, 2.14, 6.94], [-12.37, 8.57, 8.49], [-12.4, 3.05, 8.51], [-10.54, 6.09, 8.59], [-12.43, 6.1, 8.65], [-10.44, 8.07, 8.47], [0.88, 4.14, 8.82], [-14.29, 2.0, 8.5], [-9.53, 8.55, 10.25], [-15.29, 2.96, 10.26], [-13.38, 6.05, 10.27], [-15.28, 6.18, 10.24], [-13.33, 8.07, 10.2], [-13.41, 4.1, 10.23], [-11.49, 1.94, 10.23], [-14.33, 0.01, 11.89], [-12.42, 3.03, 11.89], [-10.51, 6.06, 11.89], [-12.42, 6.07, 11.89], [-10.51, 8.02, 11.89], [-16.24, 4.11, 11.89], [-14.33, 1.97, 11.89], [-11.47, 0.01, 13.55], [-15.29, 3.03, 13.55], [-13.38, 6.06, 13.55], [-15.29, 6.07, 13.55], [-13.38, 8.02, 13.55], [-13.38, 4.11, 13.55], [-11.47, 1.97, 13.55], [-14.33, 0.01, 15.2], [-12.42, 3.03, 15.2], [-10.51, 6.06, 15.2], [-12.42, 6.07, 15.2], [-10.51, 8.02, 15.2], [-16.24, 4.11, 15.2], [-14.33, 1.97, 15.2], [-11.47, 0.01, 16.86], [-15.29, 3.03, 16.86], [-13.38, 6.06, 16.86], [-15.29, 6.07, 16.86], [-13.38, 8.02, 16.86], [-13.38, 4.11, 16.86], [-11.47, 1.97, 16.86], [-14.33, 0.01, 18.51], [-12.42, 3.03, 18.51], [-10.51, 6.06, 18.51], [-12.42, 6.07, 18.51], [-10.51, 8.02, 18.51], [-16.24, 4.11, 18.51], [-14.33, 1.97, 18.51], [-11.4, 0.04, 20.07], [-15.27, 3.06, 20.13], [-13.37, 6.04, 20.15], [-15.29, 6.02, 20.15], [-13.4, 8.02, 20.16], [-13.36, 4.09, 20.19], [-11.42, 2.0, 20.17], [-12.38, 8.51, 21.8], [-12.38, 2.94, 21.83], [-10.49, 6.09, 21.77], [-12.38, 6.19, 21.79], [-10.48, 8.12, 21.69], [-16.28, 4.06, 21.86], [-14.32, 1.91, 21.77], [-9.27, 8.41, 23.18], [-15.21, 3.01, 23.32], [-13.3, 5.94, 23.45], [-15.13, 6.21, 23.28], [-13.11, 7.96, 23.68], [-13.31, 4.09, 23.28], [-11.37, 1.77, 23.65], [-14.25, 3.16, 39.25], [-10.67, 7.98, 38.99], [-15.03, 0.61, 38.1], [-9.79, 6.01, 36.95], [-12.22, 7.18, 36.37], [-13.74, 2.02, 35.97], [-16.11, 3.04, 34.0], [-12.53, 7.88, 33.68], [-13.69, 1.91, 33.01], [-11.65, 5.91, 31.81], [-10.9, 8.5, 31.15], [-15.6, 1.91, 30.83], [-11.59, 5.78, 28.87], [-13.15, 0.62, 28.47], [-15.58, 1.77, 27.85], [-10.33, 7.22, 26.73], [-12.74, 8.3, 25.78], [-14.31, 3.26, 25.84], [-0.23, 1.73, 39.25], [-13.85, 6.55, 38.99], [0.9, 7.76, 38.1], [-12.97, 4.58, 36.95], [-15.41, 5.76, 36.37], [-16.93, 0.59, 35.97], [-2.09, 1.61, 34.0], [-15.71, 6.45, 33.68], [-16.87, 0.48, 33.01], [-14.84, 4.48, 31.81], [-14.08, 7.07, 31.15], [-1.59, 0.48, 30.83], [-14.77, 4.34, 28.9], [-14.41, 7.76, 28.47], [-1.52, 0.4, 27.81], [-13.5, 5.78, 26.78], [1.29, 6.94, 25.8], [-0.31, 2.06, 25.72], [-3.42, 0.3, 39.25], [0.16, 5.13, 38.99], [-2.29, 6.33, 38.1], [-16.16, 3.15, 36.95], [-1.39, 4.33, 36.37], [-1.0, 7.74, 35.97], [-5.28, 0.18, 34.0], [-1.7, 5.02, 33.68], [-0.95, 7.62, 33.01], [-0.82, 3.05, 31.81], [-0.07, 5.64, 31.15], [-2.86, 7.63, 30.83], [-0.79, 2.95, 28.84], [-0.37, 6.42, 28.51], [-2.82, 7.54, 27.85], [0.55, 4.44, 26.84], [-1.86, 5.58, 25.96], [-3.46, 0.37, 25.68], [-4.69, 7.44, 39.25], [-3.03, 3.7, 38.99], [-5.47, 4.9, 38.1], [-2.14, 1.72, 36.95], [-4.58, 2.9, 36.37], [-4.19, 6.31, 35.97], [-6.55, 7.33, 34.0], [-4.88, 3.59, 33.68], [-4.13, 6.19, 33.01], [-4.01, 1.62, 31.81], [-3.26, 4.21, 31.15], [-6.05, 6.2, 30.83], [-3.97, 1.53, 28.79], [-3.55, 4.92, 28.47], [-5.98, 6.09, 27.92], [-2.74, 2.96, 26.62], [-5.15, 4.2, 25.84], [-4.79, 7.54, 25.72], [-7.88, 6.01, 39.25], [-6.21, 2.27, 38.99], [-8.66, 3.47, 38.1], [-5.33, 0.3, 36.95], [-7.76, 1.47, 36.37], [-7.37, 4.88, 35.97], [-9.74, 5.9, 34.0], [-8.07, 2.16, 33.68], [-7.32, 4.76, 33.01], [-7.19, 0.19, 31.81], [-6.44, 2.78, 31.15], [-9.23, 4.77, 30.83], [-7.16, 0.11, 28.79], [-6.72, 3.46, 28.46], [-9.2, 4.6, 27.91], [-5.87, 1.55, 26.53], [-8.34, 2.66, 25.92], [-7.92, 5.99, 25.91], [-11.06, 4.58, 39.25], [-9.4, 0.84, 38.99], [-11.84, 2.04, 38.1], [-6.6, 7.44, 36.95], [-10.95, 0.04, 36.37], [-10.56, 3.45, 35.97], [-12.92, 4.47, 34.0], [-11.25, 0.74, 33.68], [-10.5, 3.33, 33.01], [-8.47, 7.33, 31.81], [-9.62, 1.36, 31.15], [-12.42, 3.34, 30.83], [-8.42, 7.21, 28.86], [-9.94, 1.99, 28.44], [-12.35, 3.21, 27.81], [-9.13, 0.03, 26.59], [-11.55, 1.29, 25.78], [-11.14, 4.76, 25.58]], "relaxed_positions_A": [[-5.37, 0.28, 7.2], [-9.53, 3.44, 7.09], [-7.84, 6.02, 7.11], [-9.68, 5.73, 6.98], [-7.63, 7.83, 6.86], [-7.58, 4.18, 6.83], [-5.42, 2.14, 6.94], [-6.64, 8.57, 8.49], [-6.66, 3.05, 8.51], [-4.81, 6.09, 8.59], [-6.7, 6.1, 8.65], [-4.71, 8.07, 8.47], [-10.59, 4.14, 8.82], [-8.55, 2.0, 8.5], [-3.8, 8.55, 10.25], [-9.55, 2.96, 10.26], [-7.65, 6.05, 10.27], [-9.55, 6.18, 10.24], [-7.6, 8.07, 10.2], [-7.68, 4.1, 10.23], [-5.75, 1.94, 10.23], [-8.6, 0.01, 11.89], [-6.69, 3.03, 11.89], [-4.78, 6.06, 11.89], [-6.69, 6.07, 11.89], [-4.78, 8.02, 11.89], [-10.51, 4.11, 11.89], [-8.6, 1.97, 11.89], [-5.73, 0.01, 13.55], [-9.55, 3.03, 13.55], [-7.64, 6.06, 13.55], [-9.55, 6.07, 13.55], [-7.64, 8.02, 13.55], [-7.64, 4.11, 13.55], [-5.73, 1.97, 13.55], [-8.6, 0.01, 15.2], [-6.69, 3.03, 15.2], [-4.78, 6.06, 15.2], [-6.69, 6.07, 15.2], [-4.78, 8.02, 15.2], [-10.51, 4.11, 15.2], [-8.6, 1.97, 15.2], [-5.73, 0.01, 16.86], [-9.55, 3.03, 16.86], [-7.64, 6.06, 16.86], [-9.55, 6.07, 16.86], [-7.64, 8.02, 16.86], [-7.64, 4.11, 16.86], [-5.73, 1.97, 16.86], [-8.6, 0.01, 18.51], [-6.69, 3.03, 18.51], [-4.78, 6.06, 18.51], [-6.69, 6.07, 18.51], [-4.78, 8.02, 18.51], [-10.51, 4.11, 18.51], [-8.6, 1.97, 18.51], [-5.68, 0.06, 20.09], [-9.52, 3.07, 20.17], [-7.64, 6.04, 20.14], [-9.55, 6.03, 20.14], [-7.64, 8.03, 20.16], [-7.62, 4.09, 20.17], [-5.7, 2.01, 20.18], [-8.56, 0.03, 21.84], [-6.66, 2.98, 21.91], [-4.75, 6.08, 21.74], [-6.62, 6.12, 21.72], [-4.78, 8.1, 21.66], [-10.54, 4.11, 21.85], [-8.63, 2.0, 21.86], [-3.69, 8.45, 23.26], [-9.53, 3.17, 23.46], [-7.67, 6.08, 23.31], [-9.54, 6.35, 23.32], [-7.4, 7.98, 23.57], [-7.66, 4.21, 23.28], [-5.62, 1.8, 23.5], [-16.83, 0.28, 7.2], [-3.8, 3.44, 7.09], [-2.1, 6.02, 7.11], [-3.95, 5.73, 6.98], [-1.9, 7.83, 6.86], [-1.84, 4.18, 6.83], [0.31, 2.14, 6.94], [-0.9, 8.57, 8.49], [-0.93, 3.05, 8.51], [0.92, 6.09, 8.59], [-0.96, 6.1, 8.65], [1.03, 8.07, 8.47], [-4.85, 4.14, 8.82], [-2.82, 2.0, 8.5], [-15.27, 8.55, 10.25], [-3.82, 2.96, 10.26], [-1.92, 6.05, 10.27], [-3.82, 6.18, 10.24], [-1.86, 8.07, 10.2], [-1.95, 4.1, 10.23], [-0.02, 1.94, 10.23], [-2.87, 0.01, 11.89], [-0.96, 3.03, 11.89], [0.96, 6.06, 11.89], [-0.96, 6.07, 11.89], [0.96, 8.02, 11.89], [-4.78, 4.11, 11.89], [-2.87, 1.97, 11.89], [0.0, 0.01, 13.55], [-3.82, 3.03, 13.55], [-1.91, 6.06, 13.55], [-3.82, 6.07, 13.55], [-1.91, 8.02, 13.55], [-1.91, 4.11, 13.55], [0.0, 1.97, 13.55], [-2.87, 0.01, 15.2], [-0.96, 3.03, 15.2], [0.96, 6.06, 15.2], [-0.96, 6.07, 15.2], [0.96, 8.02, 15.2], [-4.78, 4.11, 15.2], [-2.87, 1.97, 15.2], [0.0, 0.01, 16.86], [-3.82, 3.03, 16.86], [-1.91, 6.06, 16.86], [-3.82, 6.07, 16.86], [-1.91, 8.02, 16.86], [-1.91, 4.11, 16.86], [0.0, 1.97, 16.86], [-2.87, 0.01, 18.51], [-0.96, 3.03, 18.51], [0.96, 6.06, 18.51], [-0.96, 6.07, 18.51], [0.96, 8.02, 18.51], [-4.78, 4.11, 18.51], [-2.87, 1.97, 18.51], [-17.18, 0.04, 20.1], [-3.81, 3.08, 20.17], [-1.89, 6.05, 20.19], [-3.79, 6.01, 20.11], [-1.89, 8.01, 20.2], [-1.86, 4.1, 20.21], [0.03, 1.99, 20.19], [-0.92, 8.53, 21.89], [-0.96, 2.92, 21.86], [0.98, 6.05, 21.8], [-0.91, 6.16, 21.88], [0.98, 8.08, 21.74], [-4.75, 4.1, 21.88], [-2.87, 1.91, 21.8], [-15.07, 8.33, 23.29], [-3.82, 2.95, 23.46], [-1.91, 5.84, 23.46], [-3.6, 6.39, 23.14], [-1.61, 8.2, 23.84], [-1.93, 3.95, 23.41], [0.13, 1.7, 23.71], [-11.1, 0.28, 7.2], [-15.26, 3.44, 7.09], [-13.57, 6.02, 7.11], [-15.42, 5.73, 6.98], [-13.36, 7.83, 6.86], [-13.31, 4.18, 6.83], [-11.15, 2.14, 6.94], [-12.37, 8.57, 8.49], [-12.4, 3.05, 8.51], [-10.54, 6.09, 8.59], [-12.43, 6.1, 8.65], [-10.44, 8.07, 8.47], [0.88, 4.14, 8.82], [-14.29, 2.0, 8.5], [-9.53, 8.55, 10.25], [-15.29, 2.96, 10.26], [-13.38, 6.05, 10.27], [-15.28, 6.18, 10.24], [-13.33, 8.07, 10.2], [-13.41, 4.1, 10.23], [-11.49, 1.94, 10.23], [-14.33, 0.01, 11.89], [-12.42, 3.03, 11.89], [-10.51, 6.06, 11.89], [-12.42, 6.07, 11.89], [-10.51, 8.02, 11.89], [-16.24, 4.11, 11.89], [-14.33, 1.97, 11.89], [-11.47, 0.01, 13.55], [-15.29, 3.03, 13.55], [-13.38, 6.06, 13.55], [-15.29, 6.07, 13.55], [-13.38, 8.02, 13.55], [-13.38, 4.11, 13.55], [-11.47, 1.97, 13.55], [-14.33, 0.01, 15.2], [-12.42, 3.03, 15.2], [-10.51, 6.06, 15.2], [-12.42, 6.07, 15.2], [-10.51, 8.02, 15.2], [-16.24, 4.11, 15.2], [-14.33, 1.97, 15.2], [-11.47, 0.01, 16.86], [-15.29, 3.03, 16.86], [-13.38, 6.06, 16.86], [-15.29, 6.07, 16.86], [-13.38, 8.02, 16.86], [-13.38, 4.11, 16.86], [-11.47, 1.97, 16.86], [-14.33, 0.01, 18.51], [-12.42, 3.03, 18.51], [-10.51, 6.06, 18.51], [-12.42, 6.07, 18.51], [-10.51, 8.02, 18.51], [-16.24, 4.11, 18.51], [-14.33, 1.97, 18.51], [-11.41, 0.06, 20.07], [-15.27, 3.06, 20.15], [-13.37, 6.04, 20.18], [-15.29, 6.01, 20.15], [-13.39, 8.02, 20.16], [-13.36, 4.1, 20.18], [-11.43, 2.01, 20.18], [-12.38, 8.52, 21.82], [-12.37, 2.95, 21.85], [-10.52, 6.09, 21.78], [-12.4, 6.2, 21.82], [-10.49, 8.13, 21.67], [-16.29, 4.05, 21.89], [-14.33, 1.92, 21.78], [-9.28, 8.41, 23.17], [-15.2, 3.01, 23.36], [-13.3, 5.94, 23.54], [-15.12, 6.27, 23.25], [-13.09, 8.01, 23.69], [-13.32, 4.09, 23.29], [-11.35, 1.76, 23.67], [-14.24, 3.2, 39.34], [-10.66, 8.02, 39.09], [-15.02, 0.66, 38.19], [-9.78, 6.05, 37.04], [-12.21, 7.23, 36.46], [-13.73, 2.06, 36.07], [-16.1, 3.08, 34.09], [-12.52, 7.92, 33.77], [-13.68, 1.95, 33.1], [-11.64, 5.95, 31.9], [-10.89, 8.54, 31.24], [-15.59, 1.95, 30.92], [-11.58, 5.79, 28.91], [-13.13, 0.61, 28.5], [-15.56, 1.78, 27.92], [-10.31, 7.26, 26.71], [-12.77, 8.3, 25.8], [-14.29, 3.26, 25.9], [-0.22, 1.77, 39.34], [-13.85, 6.6, 39.09], [0.91, 7.8, 38.19], [-12.96, 4.62, 37.04], [-15.4, 5.8, 36.46], [-16.92, 0.63, 36.07], [-2.08, 1.65, 34.09], [-15.7, 6.49, 33.77], [-16.86, 0.52, 33.1], [-14.83, 4.52, 31.9], [-14.08, 7.11, 31.24], [-1.58, 0.52, 30.92], [-14.74, 4.36, 28.94], [-14.4, 7.78, 28.52], [-1.51, 0.4, 27.88], [-13.47, 5.81, 26.8], [1.3, 6.93, 25.85], [-0.27, 1.99, 25.78], [-3.41, 0.34, 39.34], [0.17, 5.17, 39.09], [-2.28, 6.37, 38.19], [-16.15, 3.2, 37.04], [-1.38, 4.37, 36.46], [-0.99, 7.78, 36.07], [-5.27, 0.22, 34.09], [-1.69, 5.06, 33.77], [-0.94, 7.66, 33.1], [-0.81, 3.09, 31.9], [-0.06, 5.68, 31.24], [-2.85, 7.67, 30.92], [-0.77, 2.97, 28.88], [-0.34, 6.42, 28.57], [-2.79, 7.55, 27.93], [0.55, 4.45, 26.84], [-1.86, 5.61, 26.04], [-3.45, 0.39, 25.74], [-4.68, 7.48, 39.34], [-3.02, 3.74, 39.09], [-5.46, 4.94, 38.19], [-2.13, 1.77, 37.04], [-4.57, 2.94, 36.46], [-4.18, 6.35, 36.07], [-6.54, 7.37, 34.09], [-4.87, 3.63, 33.77], [-4.12, 6.23, 33.1], [-4.0, 1.66, 31.9], [-3.25, 4.26, 31.24], [-6.04, 6.24, 30.92], [-3.94, 1.57, 28.84], [-3.55, 4.94, 28.53], [-5.96, 6.11, 28.0], [-2.71, 2.98, 26.64], [-5.13, 4.14, 25.91], [-4.74, 7.51, 25.81], [-7.87, 6.06, 39.34], [-6.2, 2.31, 39.09], [-8.65, 3.51, 38.19], [-5.32, 0.34, 37.04], [-7.75, 1.51, 36.46], [-7.36, 4.92, 36.07], [-9.73, 5.94, 34.09], [-8.06, 2.21, 33.77], [-7.31, 4.8, 33.1], [-7.18, 0.23, 31.9], [-6.43, 2.83, 31.24], [-9.22, 4.81, 30.92], [-7.13, 0.14, 28.89], [-6.71, 3.49, 28.55], [-9.18, 4.62, 27.99], [-5.89, 1.53, 26.68], [-8.31, 2.67, 25.97], [-7.88, 6.02, 25.99], [-11.05, 4.63, 39.34], [-9.39, 0.88, 39.09], [-11.83, 2.08, 38.19], [-6.59, 7.48, 37.04], [-10.94, 0.08, 36.46], [-10.55, 3.49, 36.07], [-12.91, 4.51, 34.09], [-11.24, 0.78, 33.77], [-10.49, 3.38, 33.1], [-8.46, 7.38, 31.9], [-9.62, 1.4, 31.24], [-12.41, 3.38, 30.92], [-8.43, 7.24, 28.92], [-9.91, 2.02, 28.53], [-12.31, 3.2, 27.89], [-9.08, 0.07, 26.71], [-11.49, 1.3, 25.79], [-11.05, 4.68, 25.76]], "largest_force_eV_per_A": 0.071}, "notes_on_the_results": {"warnings": ["The Fermi level has reached r²SCAN's own conduction band, whose carriers hold it back, so the barriers are less sure. The edges are read just behind the relaxed atoms.", "NbSb₂ has few states at its Fermi level, which its faces, strain or doping can therefore move, and it's calculated without spin–orbit coupling."]}, "run_times": ["structure search with the learned potential PET-MAD and D3 (339 atoms): 1,025 s on 16 vCPUs (AMD EPYC).", "r²SCAN+rVV10 potentials and edges of a bulk crystal in our DFT code (7 atoms): 7 s on 16 vCPUs (AMD EPYC).", "HSE06 band edges of a bulk crystal in our DFT code (7 atoms): 10 s on 16 vCPUs (AMD EPYC).", "r²SCAN+rVV10 relaxation of a slab in our DFT code, 3 runs (108 to 339 atoms): 275 to 2,755 s each on 16 vCPUs (AMD EPYC).", "r²SCAN+rVV10 single point of a slab in our DFT code (339 atoms): 645 s on 60 vCPUs (AMD EPYC).", "r²SCAN+rVV10 single point of a slab in our DFT code, 2 runs (108 to 231 atoms): 66 to 273 s each on 16 vCPUs (AMD EPYC)."]}